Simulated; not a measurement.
{"reaction": "MoH2Cp2 + CH3CH2OH → MoH(CH3CH2O)Cp2 + H2", "what": "Protolysis in the gas: the CH3CH2O of CH3CH2OH takes the place of H on Mo, and that leaves with its H.", "abbreviations": {"Cp": "cyclopentadienyl, C5H5"}, "about": "One reaction of two uncharged molecules in the gas. The first is a precursor for atomic layer or chemical vapour deposition, a fragment of one or the product of its earlier exchanges, and the other a co-reactant, etchant, by-product or radical that it may meet. Such reactions run where doses overlap, and are only analogues of those on a surface. The reaction was listed by rule, so the same pair may react faster in another way, and its molecules may never have been made. Each is taken as a monomer, though some, such as BH3 and many of Al's, dimerise. Formulas show which atoms are joined, and no multiple bonds.", "method": {"program": "PySCF 2.15.1, in Gaussian basis sets with density fitting. Elements beyond Kr have scalar-relativistic core potentials, and lighter ones no relativity.", "search": "The learned potential OrbMol-v2 searched each molecule's shapes, conformers and spins. It sought the path from random guesses with the bonds half made, and by drawing the free molecules together, and followed each saddle down on both sides. Isomers of one complex are taken to interconvert freely.", "structures": "The lowest few forms of each molecule and the lowest path's saddles were relaxed in ωB97X-D3(BJ), in def2-TZVP with def2-SVP on C and H. So were that path's intermediates, and the reactants' complex and the deepest one where the potential binds them by over 34 kJ/mol, in one whole spin. That functional also gave the harmonic vibrations (by finite differences), the dipoles, the Mayer bond orders and the Hirshfeld charges, whose free atoms are spherical, spin-restricted Hartree–Fock ones.", "energies": "Single points on those structures in def2-TZVPD, with no counterpoise correction. ωB97M-V is the main method, and each molecule has the spin that is lowest in it. Open shells are unrestricted, and so is a singlet saddle, pair's complex or molecule with a partly filled d shell, where ωB97X-D3(BJ) finds that lower. Those states were tested for stability only in that functional, from which the others start. The d⁰ molecules of Cr, Ru and Os were tested too, unless a doubt says otherwise, but are taken as open shells only where all four functionals prefer that by 8 kJ/mol or more, since exact exchange favours it. Other singlet molecules are restricted and untested. r²SCAN has no exact exchange, and usually puts barriers too low. Spin–orbit coupling is left out, but for the levels of free O, OH and halogen atoms, which are from separate first-order PBE0 runs in our DFT code.", "thermal_terms": "Ideal gases at 1 bar, of rigid rotors with unscaled harmonic vibrations, each in one conformer. The entropy of modes under about 100 cm⁻¹ is damped by Grimme's formula. All the methods share these terms.", "rates": "Transition-state theory from the free reactants over each saddle, with Eckart's tunnelling. That is in series with their meeting, as hard spheres 5 Å across, and with the products' parting, by detailed balance with such a meeting (or for a single product, with its falling apart at kT/h). They're forward rates, in the limit of high pressure, with any complex in a steady state. An error of 10 kJ/mol changes one eightfold at 300 °C. The shared entropies' error can be tenfold too, and isn't in the spread."}, "known_errors": ["Against measurements on small molecules, ωB97M-V missed three of our five marks. Its reaction enthalpies are off by 7 kJ/mol on average (8%) in 27 cases with no transition metal, which passed, and by 20 (24%) in 14 with one, which missed. Its 16 rates of abstraction are off threefold on average, which passed. Its 12 other rates are off twentyfold, and their changes between like cases by 106%, which missed. The worst are its only two of transition metals: Ti(NMe2)4 with NH3 is ten million times too slow, for no known reason, and Fe(CO)4 with H2, which changes spin, 20,000 times too fast. Its 20 activation energies are off by 7 kJ/mol (42%), which missed. In that order CCSD(T), which lacks that Ti case, is off by 6%, 16%, elevenfold, eightfold and 21%. Four more cases have no calculated rate. Nearly all the rates are of silanes and germanes, and none is of Mo, W, Ru, Rh or Ir, nor of an exchange between centres, a silylation, an addition to an oxo or a transfer of O.", "In 47 random cases with a rate, most of them small, a separate search from other random starts gave one over ten times higher in 1 (2%), by 300,000 times, and over ten times lower in 2.", "DFT refines only the potential's lowest saddle for a stage, unless that fails. "], "molecules": {"MoH2Cp2": {"spin": "singlet", "reacting_bonds": ["Mo–H 1.67 Å, order 0.84"], "charges_e": ["Mo +0.35"], "dipole_D": 1.38, "symmetry_number": 2}, "CH3CH2OH": {"spin": "singlet", "reacting_bonds": ["H–O 0.96 Å, order 0.98"], "dipole_D": 1.66, "symmetry_number": 1}, "MoH(CH3CH2O)Cp2": {"spin": "singlet", "reacting_bonds": ["Mo–O 2.03 Å, order 0.75"], "charges_e": ["Mo +0.49"], "dipole_D": 2.63, "symmetry_number": 1}, "H2": {"spin": "singlet", "reacting_bonds": ["H–H 0.76 Å, order 1.00"], "dipole_D": 0.0, "symmetry_number": 2}}, "reaction_enthalpy_at_298_K_kJ_mol": {"ωB97M-V": 27.1, "PW6B95-D3(BJ)": 22.5, "PBE0-D3(BJ)": 32.2, "r²SCAN-D4": 10.1, "range": "22.1 kJ/mol, 96% of their mean size", "signs": "agree"}, "of_which_zero_point_kJ_mol": -19.1, "reaction_entropy_at_298_K_J_mol_K": -54.1, "ωB97M-V_reaction_free_energy_at_1_bar_kJ_mol": {"100 °C": 47.9, "200 °C": 53.7, "300 °C": 59.4, "400 °C": 64.9}, "paths": [{"whole_spin": "singlet", "tries": 200, "path": "The lowest found. A lower one may exist.", "stages": [{"saddle_between": "the reactants' complex and the products' complex, by descents in DFT", "imaginary_mode_cm-1": "1375i", "enthalpy_over_the_free_reactants_at_298_K_kJ_mol": {"ωB97M-V": 229.2, "PW6B95-D3(BJ)": 219.1, "PBE0-D3(BJ)": 219.0, "r²SCAN-D4": 199.0, "range": "30.2 kJ/mol, 14% of their mean size", "signs": "agree"}, "of_which_zero_point_kJ_mol": -14.0, "entropy_at_298_K_J_mol_K": -154.3, "parting": ["Mo–H 2.40 Å, order 0.36", "H–O 1.29 Å, order 0.30"], "forming": ["Mo–O 2.64 Å, order 0.32", "H–H 0.96 Å, order 0.58"], "other_bonds_between_the_two": ["Mo–H 2.42 Å, order 0.14"], "charge_on_the_first_reactants_atoms_e": 0.3, "structure_Å": "Mo 0.00 0.00 0.00; C -0.73 -1.95 0.97; H -1.36 -2.00 1.85; C 0.70 -1.87 0.96; H 1.35 -1.90 1.83; C 1.11 -1.86 -0.42; H 2.14 -1.89 -0.77; C -0.06 -1.92 -1.25; H -0.09 -1.93 -2.34; C -1.17 -1.99 -0.38; H -2.21 -1.96 -0.69; C 1.98 0.84 -0.54; H 2.81 0.25 -0.91; C 1.72 1.14 0.84; H 2.30 0.82 1.70; C 0.61 2.04 0.87; H 0.14 2.46 1.76; C 0.19 2.27 -0.46; H -0.71 2.81 -0.74; C 1.02 1.53 -1.35; H 0.94 1.52 -2.43; H -1.70 0.27 -1.67; H -0.62 0.24 1.50; C -3.26 1.02 2.45; H -4.11 0.60 3.02; H -3.27 2.12 2.59; H -2.32 0.64 2.88; C -3.35 0.68 0.97; H -3.37 -0.43 0.86; H -4.34 1.03 0.59; O -2.32 1.25 0.23; H -2.12 0.72 -0.93"}], "lowest_complexes_found": [{"what": "the reactants' complex", "enthalpy_over_the_free_reactants_at_298_K_kJ_mol": {"ωB97M-V": -30.7, "PW6B95-D3(BJ)": -28.8, "PBE0-D3(BJ)": -31.1, "r²SCAN-D4": -29.8, "range": "2.3 kJ/mol, 8% of their mean size", "signs": "agree"}, "entropy_at_298_K_J_mol_K": -147.3, "parting": ["Mo–H 1.68 Å, order 0.82", "H–O 0.97 Å, order 0.93"], "forming": ["Mo–O 3.68 Å, order 0.00", "H–H 1.91 Å, order 0.04"], "charge_on_the_first_reactants_atoms_e": 0.08}]}], "rates": {"°C": [100, 200, 300, 400], "log10_rate_constant_cm3_per_molecule_and_s": {"ωB97M-V": [-46.0, -39.5, -35.1, -32.0], "PW6B95-D3(BJ)": [-44.6, -38.4, -34.2, -31.2], "PBE0-D3(BJ)": [-44.6, -38.3, -34.2, -31.2], "r²SCAN-D4": [-41.8, -36.1, -32.4, -29.7], "range": [4.2, 3.4, 2.7, 2.3]}, "ωB97M-V_log10_chance_per_collision": [-36.6, -30.1, -25.8, -22.7], "ωB97M-V_limited_at_300_°C_by": "a saddle", "ωB97M-V_tunnelling_factor_at_the_highest_saddle": [4.9, 2.4, 1.7, 1.5]}, "run_times": ["search over shapes, conformers and spins, with the learned potential OrbMol-v2, 3 runs (2 to 23 atoms): 12 to 127 s each on 4 vCPUs (Intel Xeon).", "ωB97X-D3(BJ) relaxations and vibrations, and single points in four functionals, in PySCF (23 atoms): 2,501 s on 8 vCPUs (AMD EPYC).", "ωB97X-D3(BJ) relaxations and vibrations, and single points in four functionals, in PySCF, 2 runs (2 to 9 atoms): 8 to 112 s each on 4 vCPUs (AMD EPYC, Intel Xeon).", "search over shapes, conformers and spins, with the learned potential OrbMol-v2 (30 atoms): 293 s on 16 vCPUs (AMD EPYC).", "ωB97X-D3(BJ) relaxations and vibrations, and single points in four functionals, in PySCF (30 atoms): 6,831 s on 16 vCPUs (AMD EPYC).", "search for a reaction's path, with the learned potential OrbMol-v2, 2 runs (32 atoms): 2,325 to 2,445 s each on 16 vCPUs (AMD EPYC).", "ωB97X-D3(BJ) saddle search and vibrations, and single points in four functionals, in PySCF (32 atoms): 9,605 s on 16 vCPUs (AMD EPYC).", "ωB97X-D3(BJ) relaxation of a complex, its vibrations, and single points in four functionals, in PySCF (32 atoms): 5,452 s on 16 vCPUs (AMD EPYC)."]}